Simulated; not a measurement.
{"series": "Adsorption of the disubstituted silanes, SiH2X2, on amorphous InGaZnO₄ with 6.9 OH per nm²", "what_changes": "the group X", "about": "These values are gathered from the members' own records, and the series may have further members that aren't given here. A pair of members is compared in the methods that have both. The methods disagree on it if two put it in opposite orders, each by more than any stated margin, and it's otherwise too close to tell if one is within that margin. Signs are counted likewise. A percentage is null where the mean size is within the margin. Agreement between methods doesn't show that they're right.", "quantities": [{"quantity": "adsorption energy, in eV", "methods_and_checks": ["Plane-wave PAW DFT, with one adsorbate in a periodic slab's cell. A learned potential proposed the poses, r²SCAN+rVV10 relaxed the best, and the other functionals took its lowest structure, which they relaxed again on metals and left as it was elsewhere, so another form may be lower in them. Each value is for the lowest structure found in which the adsorbate stays whole, counted from the clean slab and the free adsorbate, and is negative for binding. A member that reacted in every start, or in effect in its lowest structure, is missing. Reactions weren't searched for and no barrier was calculated, so a member with no remark on a lower product may be only metastable too. Members can also differ in their cell, as each one's coverage shows, and unlike surfaces in their slab's thickness and in how fully they're ended."], "members": [{"member": "SiH2Cl2", "note": "0.9 per nm²; Si bonded to the surface's O at 1.84 Å, hydrogen-bonded, reaching below the outermost atoms; counted from a metastable form of the clean slab; the search also met a lower product of a reaction, at -2.19 eV in r²SCAN+rVV10; its class is unchecked against measurements", "r²SCAN+rVV10": -1.11, "rev-vdW-DF2": -0.9, "RPBE-D3": -0.74, "HSE06-D3": -1.15, "ωB97M-V": -1.08}, {"member": "SiH2I2", "note": "0.9 per nm²; Si bonded to the surface's O at 1.81 Å, hydrogen-bonded, reaching below the outermost atoms; counted from a metastable form of the clean slab; the search also met a lower product of a reaction, at -3.65 eV in r²SCAN+rVV10; its class is unchecked against measurements", "r²SCAN+rVV10": -1.14, "rev-vdW-DF2": -0.87, "RPBE-D3": -0.75, "HSE06-D3": -1.31, "ωB97M-V": -1.16}, {"member": "SiH2(NEt2)2", "note": "0.4 per nm²; Si bonded to the surface's O at 1.71 Å, with 1 Ga–O bond of the slab opened; counted from a metastable form of the clean slab; the search also met a lower product of a reaction, at -2.18 eV in r²SCAN+rVV10; its class is unchecked against measurements", "r²SCAN+rVV10": -1.72, "rev-vdW-DF2": -1.42, "RPBE-D3": -1.53, "HSE06-D3": -1.66, "ωB97M-V": -1.74}, {"member": "SiH2(NHtBu)2", "note": "0.4 per nm²; Si bonded to the surface's O at 1.71 Å, with 1 Ga–O bond of the slab opened; counted from a metastable form of the clean slab; its class is unchecked against measurements", "r²SCAN+rVV10": -1.69, "rev-vdW-DF2": -1.44, "RPBE-D3": -1.55, "HSE06-D3": -1.68, "ωB97M-V": -1.69}], "agreement": {"margin": 0.05, "all methods": {"on_each_member's_sign": {"agree": 4, "disagree": 0}, "on_each_pair's_order": {"agree": 4, "disagree": 0, "too_close_to_tell": 2}}, "rev-vdW-DF2 against r²SCAN+rVV10": {"on_each_member's_sign": {"agree": 4, "disagree": 0}, "on_each_pair's_order": {"agree": 4, "disagree": 0, "too_close_to_tell": 2}, "mean_difference": 0.258, "mean_absolute_difference_as_percent_of_the_mean_size": 18.2, "mean_absolute_difference_in_changes_between_members_as_percent_of_their_mean_size": 12.2}, "RPBE-D3 against r²SCAN+rVV10": {"on_each_member's_sign": {"agree": 4, "disagree": 0}, "on_each_pair's_order": {"agree": 4, "disagree": 0, "too_close_to_tell": 2}, "mean_difference": 0.272, "mean_absolute_difference_as_percent_of_the_mean_size": 19.3, "mean_absolute_difference_in_changes_between_members_as_percent_of_their_mean_size": 39.1}, "HSE06-D3 against r²SCAN+rVV10": {"on_each_member's_sign": {"agree": 4, "disagree": 0}, "on_each_pair's_order": {"agree": 4, "disagree": 0, "too_close_to_tell": 2}, "mean_difference": -0.035, "mean_absolute_difference_as_percent_of_the_mean_size": 4.9, "mean_absolute_difference_in_changes_between_members_as_percent_of_their_mean_size": 31.1}, "ωB97M-V against r²SCAN+rVV10": {"on_each_member's_sign": {"agree": 4, "disagree": 0}, "on_each_pair's_order": {"agree": 4, "disagree": 0, "too_close_to_tell": 2}, "mean_difference": -0.0025, "mean_absolute_difference_as_percent_of_the_mean_size": 1.2, "mean_absolute_difference_in_changes_between_members_as_percent_of_their_mean_size": 7.1}}}]}